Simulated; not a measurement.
{"formula": "BaGdO3", "space_group": "Imma", "property": "magnetic ordering temperature, exchange couplings and magnons", "method": {"name": "r²SCAN linear response, with a classical Monte Carlo", "program": "The DFT code and UppASD 6.0.2"}, "notes": ["The spins are turned slightly, with all the electrons free to relax, and the energy is mapped on E = −Σ J e·e over pairs of unit vectors, so a positive J favours parallel spins.", "The Curie–Weiss temperature is much rougher than an ordering temperature, and can have the wrong sign where couplings compete.", "A coupling's neighbours are the number of such pairs that an atom of its first site has, on average.", "An element's sites are numbered as they come in the structure.", "The remaining notes are on the crystal's structure and ground state.", "Without a U, r²SCAN can turn an insulating oxide or halide with moments into a metal.", "r²SCAN can choose the wrong magnetic order in a metal."], "caution": "Some of these results are doubtful; see the notes after them.", "values": {"curie_temperature_K": 373, "mean_field_temperature_K": 443, "curie_weiss_temperature_K": 443, "model_keeps_the_order": true, "magnon_bandwidth_meV": 59, "spin_wave_stiffness_meV_Å2": 245, "exchange_stiffness_pJ_per_m": 7.1, "mean_spins_with_what_they_induce_μB": {"Gd": 6.0}, "chief_couplings": [{"pair": "Gd–Gd", "distance_Å": 4.36, "neighbours": 2, "J_meV": 13.6}, {"pair": "Gd–Gd", "distance_Å": 4.38, "neighbours": 4, "J_meV": 13.9}, {"pair": "Gd–Gd", "distance_Å": 6.18, "neighbours": 8, "J_meV": 0.37}, {"pair": "Gd–Gd", "distance_Å": 8.71, "neighbours": 2, "J_meV": 3.4}, {"pair": "Gd–Gd", "distance_Å": 8.76, "neighbours": 4, "J_meV": 3.6}]}, "structure": {"cell": {"a": 6.159, "b": 8.713, "c": 6.236}, "sites": [["Ba", "4e", 0, 0.25, 0.4918], ["Gd", "4a", 0, 0, 0], ["O", "4e", 0, 0.25, 0.9237], ["O", "8g", 0.25, 0.0431, 0.25]], "relaxed_in": "r²SCAN", "starting_structure": "a guess, made by putting other elements into another crystal's structure, and relaxing or resizing it with learned potentials"}, "ground_state": {"method": "r²SCAN", "program": "dft", "energy_above_hull_meV_per_atom": 121, "magnetic_order": "ferromagnetic"}, "notes_on_the_results": {"notes": ["An oxide or a halide without a gap is often a false metal, whose couplings can be far from the real crystal's.", "In this calculation it is a metal. The moments on O1 (0.27 μB) and O2 (0.25 μB) count as induced, and not as spins. Induced moments are by Hirshfeld's partitioning.", "All of one atom's couplings add up to: Gd +115 meV. The model fades them out between 12 and 24 Å, and each sum is of the faded ones, though the chief couplings are given whole.", "In the model this order is stable against every small turn, so no spiral, canting or other order lies lower.", "The magnons are from linear spin-wave theory without anisotropy. The higher magnons would be broadened by the electrons' spin flips.", "The response is on a k-mesh of 512 points, with a smearing of 0.1 eV.", "A metal's distant couplings converge slowly. In our test on 142 metals of up to 16 atoms, by the force theorem, a k-mesh 1.5 times as fine, with the couplings faded out by 36 Å, changed the mean-field temperature by a median 1%. It changed those stiffnesses and magnon speeds that we would give as values by a median 3%, and one in ten by over 14%, and it reversed the order's stability against small turns in 9 of the metals."]}, "run_times": {"this_property": ["r²SCAN single point (10 atoms, 108 k-points, spin-polarised, light settings): 14 s on 4 vCPUs (AMD EPYC).", "r²SCAN single point with exchange couplings (10 atoms, 8×8×8 k-mesh, spin-polarised): 7.7 min on 4 vCPUs (Intel Xeon).", "UppASD, classical Heisenberg Monte Carlo temperature scan with the model's ground state and spin waves (2 spins and 722 couplings per cell, supercells of some thousands of spins): 6.0 min on 2 vCPUs (AMD EPYC).", "Together these used 44 vCPU-minutes."]}}